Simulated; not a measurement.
{"step": "CCHCC* → CHC* + C2*", "face": "Ir(211)", "method": "r²SCAN+rVV10 single points in two plane-wave PAW programs, our DFT code and VASP 6.6.1 (at 600 eV, mostly on its GW or hard potentials, with real-space projectors and from a rough start in RPBE), on a saddle and the minima on its two sides, as rev-vdW-DF2 made them from a learned potential's path. They share the slab of 72 atoms, the k-mesh and the smearing. Both values are without spin, so that they can be compared. rev-vdW-DF2 found no moment at the saddle, though r²SCAN may have a lower, magnetic state. The minima needn't be the lowest states of the reactants and products, and a star marks what is adsorbed. This tests the programs, and says nothing of the functional's own error.", "bonded": {"before": "C to 3 Ir; C to 2 Ir (×2); C to 1 Ir", "top": "C to 3 Ir; C to 2 Ir (×2); C to 1 Ir", "after": "C to 3 Ir (×2); C to 1 Ir; C to 2 Ir"}, "top_above_the_minimum_before_it_eV": {"our DFT code": 0.587, "VASP": 0.589, "difference": "0.002 eV, 0.3% of their mean size"}, "top_above_the_minimum_after_it_eV": {"our DFT code": 0.829, "VASP": 0.826, "difference": "0.003 eV, 0.4% of their mean size"}, "run_times": ["r²SCAN+rVV10 single point on a slab in our DFT code, with a search for lower electronic states, 3 runs (77 atoms): 263 to 353 s each on 16 vCPUs (Intel Xeon)."]}